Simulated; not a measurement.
{"series": "Reactions of SiH2Cl2 in the gas: insertion at Si–H", "what_changes": "the other molecule", "about": "These values are gathered from the members' own records, and the series may have further members that aren't given here. A pair of members is compared in the methods that have both. The methods disagree on it if two put it in opposite orders, each by more than any stated margin, and it's otherwise too close to tell if one is within that margin. Signs are counted likewise. A percentage is null where the mean size is within the margin. Agreement between methods doesn't show that they're right.", "quantities": [{"quantity": "the reaction's enthalpy at 298 K, in kJ/mol", "methods_and_checks": ["Single points in def2-TZVPD in PySCF, on ωB97X-D3(BJ) structures (or in a few cases ωB97X-V's) that the learned potential OrbMol-v2 proposed, with harmonic thermal terms. Each is one reaction of free molecules in the gas, which was listed by rule, and the pair may react faster in another way. Against measurements on small molecules, ωB97M-V missed three of our five marks. Its reaction enthalpies are off by 7 kJ/mol on average (8%) in 27 cases with no transition metal, which passed, and by 20 (24%) in 14 with one, which missed. Its 16 rates of abstraction are off threefold on average, which passed. Its 12 other rates are off twentyfold, and their changes between like cases by 106%, which missed. The worst are its only two of transition metals: Ti(NMe2)4 with NH3 is ten million times too slow, for no known reason, and Fe(CO)4 with H2, which changes spin, 20,000 times too fast. Its 20 activation energies are off by 7 kJ/mol (42%), which missed. In that order CCSD(T), which lacks that Ti case, is off by 6%, 16%, elevenfold, eightfold and 21%. Four more cases have no calculated rate. Nearly all the rates are of silanes and germanes, and none is of Mo, W, Ru, Rh or Ir, nor of an exchange between centres, a silylation, an addition to an oxo or a transfer of O."], "members": [{"member": "SiH2Cl2 + GeH2 → GeH3SiHCl2", "note": "Its own record has doubts.", "ωB97M-V": -165.4, "PW6B95-D3(BJ)": -170.7, "PBE0-D3(BJ)": -188.9, "r²SCAN-D4": -191.6}, {"member": "SiH2Cl2 + SiCl2 → SiHCl2SiHCl2", "note": "Its own record has doubts.", "ωB97M-V": -120.3, "PW6B95-D3(BJ)": -131.0, "PBE0-D3(BJ)": -148.7, "r²SCAN-D4": -147.2}, {"member": "SiH2Cl2 + SiF2 → SiHCl2SiHF2", "note": "Its own record has doubts.", "ωB97M-V": -97.8, "PW6B95-D3(BJ)": -113.5, "PBE0-D3(BJ)": -130.1, "r²SCAN-D4": -133.0}, {"member": "SiH2Cl2 + SiH2 → SiH3SiHCl2", "note": "Its own record has doubts.", "ωB97M-V": -217.8, "PW6B95-D3(BJ)": -232.6, "PBE0-D3(BJ)": -246.9, "r²SCAN-D4": -249.8}], "agreement": {"margin": 4.0, "all methods": {"on_each_member's_sign": {"agree": 4, "disagree": 0}, "on_each_pair's_order": {"agree": 6, "disagree": 0}}, "PW6B95-D3(BJ) against ωB97M-V": {"on_each_member's_sign": {"agree": 4, "disagree": 0}, "on_each_pair's_order": {"agree": 6, "disagree": 0}, "mean_difference": -11.6, "mean_absolute_difference_as_percent_of_the_mean_size": 7.7, "mean_absolute_difference_in_changes_between_members_as_percent_of_their_mean_size": 8.7}, "PBE0-D3(BJ) against ωB97M-V": {"on_each_member's_sign": {"agree": 4, "disagree": 0}, "on_each_pair's_order": {"agree": 6, "disagree": 0}, "mean_difference": -28.3, "mean_absolute_difference_as_percent_of_the_mean_size": 18.8, "mean_absolute_difference_in_changes_between_members_as_percent_of_their_mean_size": 6.7}, "r²SCAN-D4 against ωB97M-V": {"on_each_member's_sign": {"agree": 4, "disagree": 0}, "on_each_pair's_order": {"agree": 6, "disagree": 0}, "mean_difference": -30.1, "mean_absolute_difference_as_percent_of_the_mean_size": 20.0, "mean_absolute_difference_in_changes_between_members_as_percent_of_their_mean_size": 7.9}}}, {"quantity": "the enthalpy of the fastest path's highest saddle over the free reactants at 298 K, in kJ/mol", "methods_and_checks": ["Single points in def2-TZVPD in PySCF, on ωB97X-D3(BJ) structures (or in a few cases ωB97X-V's) that the learned potential OrbMol-v2 proposed, with harmonic thermal terms. Each is one reaction of free molecules in the gas, which was listed by rule, and the pair may react faster in another way. Against measurements on small molecules, ωB97M-V missed three of our five marks. Its reaction enthalpies are off by 7 kJ/mol on average (8%) in 27 cases with no transition metal, which passed, and by 20 (24%) in 14 with one, which missed. Its 16 rates of abstraction are off threefold on average, which passed. Its 12 other rates are off twentyfold, and their changes between like cases by 106%, which missed. The worst are its only two of transition metals: Ti(NMe2)4 with NH3 is ten million times too slow, for no known reason, and Fe(CO)4 with H2, which changes spin, 20,000 times too fast. Its 20 activation energies are off by 7 kJ/mol (42%), which missed. In that order CCSD(T), which lacks that Ti case, is off by 6%, 16%, elevenfold, eightfold and 21%. Four more cases have no calculated rate. Nearly all the rates are of silanes and germanes, and none is of Mo, W, Ru, Rh or Ir, nor of an exchange between centres, a silylation, an addition to an oxo or a transfer of O."], "members": [{"member": "SiH2Cl2 + GeH2 → GeH3SiHCl2", "note": "Its own record has doubts.", "ωB97M-V": -11.6, "PW6B95-D3(BJ)": -23.8, "PBE0-D3(BJ)": -36.4, "r²SCAN-D4": -43.1}, {"member": "SiH2Cl2 + SiCl2 → SiHCl2SiHCl2", "note": "Its own record has doubts.", "ωB97M-V": 78.4, "PW6B95-D3(BJ)": 60.6, "PBE0-D3(BJ)": 45.6, "r²SCAN-D4": 43.1}, {"member": "SiH2Cl2 + SiF2 → SiHCl2SiHF2", "note": "Its own record has doubts.", "ωB97M-V": 119.4, "PW6B95-D3(BJ)": 99.2, "PBE0-D3(BJ)": 85.0, "r²SCAN-D4": 78.3}], "agreement": {"margin": 4.0, "all methods": {"on_each_member's_sign": {"agree": 3, "disagree": 0}, "on_each_pair's_order": {"agree": 3, "disagree": 0}}, "PW6B95-D3(BJ) against ωB97M-V": {"on_each_member's_sign": {"agree": 3, "disagree": 0}, "on_each_pair's_order": {"agree": 3, "disagree": 0}, "mean_difference": -16.7, "mean_absolute_difference_as_percent_of_the_mean_size": 24.0, "mean_absolute_difference_in_changes_between_members_as_percent_of_their_mean_size": 6.1}, "PBE0-D3(BJ) against ωB97M-V": {"on_each_member's_sign": {"agree": 3, "disagree": 0}, "on_each_pair's_order": {"agree": 3, "disagree": 0}, "mean_difference": -30.7, "mean_absolute_difference_as_percent_of_the_mean_size": 43.9, "mean_absolute_difference_in_changes_between_members_as_percent_of_their_mean_size": 7.3}, "r²SCAN-D4 against ωB97M-V": {"on_each_member's_sign": {"agree": 3, "disagree": 0}, "on_each_pair's_order": {"agree": 3, "disagree": 0}, "mean_difference": -36.0, "mean_absolute_difference_as_percent_of_the_mean_size": 51.5, "mean_absolute_difference_in_changes_between_members_as_percent_of_their_mean_size": 7.3}}}]}